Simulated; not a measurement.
{"formula": "Sr6TiRu2O12", "space_group": "C2/m", "property": "phonon spectrum", "method": {"name": "harmonic phonons by finite displacements in r²SCAN", "program": "The DFT code for the forces and phonopy 4.13 for the interpolation, with our own scripts for the force constants and sums", "known_error": "In our tests of r²SCAN on magnetic insulators, mostly with a U, the highest optical frequency at Γ, without any longitudinal shift, was typically 1% from the measured one and at worst 35% (17 crystals), and the entropy, which lacks the spins' part, up to 22% too low (4)."}, "notes": ["The force constants are from frozen waves at 8 distinct wavevectors, on a superlattice that is at least 13 Å across.", "In its magnetic state the force constants repeat in a cell 2 times the primitive one, in which modes are counted.", "The modes are counted in a larger cell than the crystal's primitive one, and each wave holds several of the crystal's own. So Γ, the zone's boundary and a wave that doubles the cell are here the larger cell's, and no frequency counts as the crystal's value at one of those.", "The sums over the modes are given whether or not the crystal survives to each temperature, and leave out anharmonicity, thermal expansion and the spins' part.", "An instability between the calculated wavevectors could be missed, as could a weak one to a uniform strain.", "The Debye temperature is that of a Debye spectrum with the same mean frequency, and can lie far from the usual one, which rests on the sound waves.", "Wavevectors q are in the reciprocal axes of the conventional cell.", "The remaining notes are on the crystal's structure and ground state.", "r²SCAN can choose the wrong magnetic order, or give one to a crystal that really has none."], "caution": "Some of these results are doubtful; see the notes after them.", "structure": {"cell": {"a": 16.484, "b": 5.491, "c": 6.904, "beta": 113.44}, "sites": [["Sr", "4i", 0.1177, 0, 0.707], ["Sr", "4i", 0.2154, 0, 0.2919], ["Sr", "4i", 0.4517, 0, 0.7088], ["Ti", "2a", 0, 0, 0], ["Ru", "4i", 0.333, 0, 0.9999], ["O", "4e", 0.25, 0.25, 0], ["O", "4i", 0.0525, 0, 0.3161], ["O", "4i", 0.2804, 0, 0.676], ["O", "4i", 0.3885, 0, 0.3234], ["O", "8j", 0.0829, 0.2486, 0.0002]], "relaxed_in": "r²SCAN", "starting_structure": "a guess, made by putting other elements into another crystal's structure, and relaxing or resizing it with learned potentials"}, "values": {"has_imaginary_modes": false, "highest_frequency_cm-1": 819, "dispersion_in_the_larger_cell_cm-1": {"(ζ, 0, 0)": {"ζ = 0": [0, 0, 0, 87, 90, 93, 95, 99, 99, 101, 103, 105, 108, 111, 111, 113, 114, 116, 116, "…", 707, 715, 743, 798, 812], "ζ = 1/2*": [39, 43, 68, 86, 87, 91, 94, 97, 99, 100, 103, 103, 104, 107, 110, "…", 709, 716, 737, 798, 816], "ζ = 1": [71, 71, 76, 79, 88, 91, 94, 97, 99, 100, 100, 100, 103, 105, 109, "…", 714, 714, 728, 798, 815]}, "(0, ζ, 0)": {"ζ = 0": [0, 0, 0, 87, 90, 93, 95, 99, 99, 101, 103, 105, 108, 111, 111, 113, 114, 116, 116, "…", 707, 715, 743, 798, 812], "ζ = 1/2*": [39, 43, 68, 86, 87, 91, 94, 97, 99, 100, 103, 103, 104, 107, 110, "…", 709, 716, 737, 798, 816], "ζ = 1": [71, 71, 76, 79, 88, 91, 94, 97, 99, 100, 100, 100, 103, 105, 109, "…", 714, 714, 728, 798, 815]}, "(0, 0, ζ)": {"ζ = 0": [0, 0, 0, 87, 90, 93, 95, 99, 99, 101, 103, 105, 108, 111, 111, 113, 114, 116, 116, "…", 707, 715, 743, 798, 812], "ζ = 1/4*": [44, 45, 84, 85, 92, 94, 96, 98, 99, 101, 103, 104, 105, 107, 108, "…", 707, 714, 743, 798, 810], "ζ = 1/2": [72, 73, 84, 91, 94, 94, 95, 99, 100, 101, 103, 104, 106, 107, 108, "…", 707, 714, 743, 797, 808]}}, "density_of_states": {"bin_width_cm-1": 50, "percent_of_modes": [0, 6, 18, 16, 9, 10, 9, 8, 6, 6, 3, 1, 4, 2, 2, 1, 1]}, "mean_frequency_cm-1": 295, "mean_frequency_by_element_cm-1": {"Sr": 136, "Ti": 306, "Ru": 267, "O": 379}, "debye_temperature_of_the_mean_frequency_K": 567, "widest_gap_cm-1": 50, "branch_groups": [{"branches": 120, "range_cm-1": [0, 671], "kinetic_energy_percent": {"O": 55, "Sr": 30}}, {"branches": 4, "range_cm-1": [679, 743], "kinetic_energy_percent": {"O": 96}}, {"branches": 2, "range_cm-1": [793, 819], "kinetic_energy_percent": {"O": 98}}], "zero_point_energy_meV_per_atom": 55.0, "vibrational_free_energy_meV_per_atom": {"50 K": 55, "100 K": 53, "200 K": 41, "298 K": 22, "600 K": -78, "1000 K": -266}, "vibrational_entropy_J_per_K_mol_atoms": {"50 K": 1.5, "100 K": 6.1, "200 K": 15.6, "298 K": 23.2, "600 K": 38.8, "1000 K": 51.1}, "isochoric_heat_capacity_J_per_K_mol_atoms": {"50 K": 3.8, "100 K": 10.0, "200 K": 17.3, "298 K": 20.6, "600 K": 23.6, "1000 K": 24.4}, "isochoric_specific_heat_at_298_K_J_per_g_K": 0.446, "mean_on_site_force_constant_N_per_m": {"Sr": 108, "Ti": 297, "Ru": 533, "O": 164}, "rms_displacement_along_one_axis_at_298_K_Å": {"Sr": 0.079, "Ti": 0.063, "Ru": 0.052, "O": 0.088}, "rms_displacement_along_one_axis_at_0_K_Å": {"Sr": 0.04, "Ti": 0.038, "Ru": 0.029, "O": 0.06}, "rms_displacement_by_axis_at_298_K_Å": {"Sr": {"a": 0.085, "b": 0.085, "c": 0.07}, "Ti": {"a": 0.057, "b": 0.057, "c": 0.07}, "Ru": {"a": 0.049, "b": 0.049, "c": 0.056}, "O": {"a": 0.09, "b": 0.089, "c": 0.085}}}, "ground_state": {"method": "r²SCAN", "program": "dft", "energy_above_hull_meV_per_atom": 0, "magnetic_order": "antiferromagnetic"}, "notes_on_the_results": {"notes": ["With so small a gap the electrons are smeared by 0.15 eV, as a metal's are, which can put some of them across it.", "The band gap in r²SCAN is too small for Born charges, so the LO–TO splitting is left out near Γ, and the top of each band of modes may be too low. So may the highest frequency, and any gap between the bands may be too wide or not be real.", "At Γ the optical modes are at 87, 90, 93, 95, 99 (×2), 101, 103, 105, 108, 111, 111, 113, 114, 116 (×2), 118, 121, 121, 122, 124, 125, 126, 135, 141, 143, 143, 149, 150, 155, 156, 157, 158, 161, 166, 168, 170, 172, 173, 174, 181, 184, 188, 188, 189, 192, 196, 201, 207, 215, 218, 236, 238, 239, 240, 246, 247, 247, 249, 252, 254, 256, 259, 262, 266, 270, 273, 276, 276, 300, 302, 307, 314, 316, 325, 331, 334, 336, 337, 344, 347, 356, 357, 359, 362, 364, 366, 373, 375, 383, 384, 400, 405, 406, 411, 413, 417, 428, 436, 452, 457, 469, 472, 474, 490, 493, 502, 504, 510, 523, 557, 594, 600, 609, 626, 639, 660, 693, 707, 715, 743, 798 and 812 cm⁻¹.", "On the zone's boundary, where a wave doubles the cell, the lowest mode at each point is 55 cm⁻¹ at q = (1/4, 1/4, 0), 69 cm⁻¹ at q = (3/4, 1/4, 0), 71 cm⁻¹ at q = (1, 0, 0), 72 cm⁻¹ at q = (0, 0, 1/2), 78 cm⁻¹ at q = (1, 0, −1/2), 83 cm⁻¹ at q = (1/4, 1/4, −1/2) and 84 cm⁻¹ at q = (3/4, 1/4, −1/2). The softest has 56% of its kinetic energy on Sr, 20% on Ru and 19% on O.", "The forces are those of its calculated antiferromagnetic order at 0 K.", "The dispersion's lines are in the reciprocal axes of the conventional cell, and run from Γ up to the wave that doubles the cell in which modes are counted, so each point also has the modes that are folded onto it. A point with * is interpolated, which is least sure for the lowest branches, and can make a real mode imaginary. The moments make some equivalent directions unlike. Each line is only one of those, and its indices don't say which. Without the LO–TO splitting, its longitudinal modes may be too low at ζ = 0, and any interpolated point is less sure. Only the lowest and the highest modes are listed, and … stands for the rest.", "The remaining notes are on the crystal's structure and ground state.", "In its magnetic order, a distortion strains the crystal by up to 0.2% and shifts atoms by up to 0.04 Å, which is averaged out in the structure that is given.", "Without a U, the gap in r²SCAN of a compound with moments on an open d shell can be several times too narrow.", "The ground state leaves out spin–orbit coupling, which is strong on Ru, and can change or remove the moments, and with them the order and any gap."]}, "run_times": {"this_property": ["r²SCAN single point, 196 runs (84 atoms, 48 k-points, spin-polarised): 3.4 to 6.7 min each on 16 vCPUs (AMD EPYC), summing to 17 h.", "r²SCAN single point, 387 runs (168 atoms, 24 k-points, spin-polarised): 5.0 to 10 min each on 32 vCPUs, summing to 46 h.", "phonopy, phonon spectrum and thermal properties from given force constants (42 atoms): 9 s on 4 vCPUs (AMD EPYC).", "phonopy, phonon density of states from given force constants (42 atoms): 4 s on 4 vCPUs (AMD EPYC).", "phonopy, phonon dispersion from given force constants (42 atoms): 3 s on 4 vCPUs (AMD EPYC).", "Together these used 1754 vCPU-hours."]}}